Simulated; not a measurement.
{"series": "Ti clusters on monolayer 1T-HfS₂", "what_changes": "the number of atoms", "about": "These values are gathered from the members' own records, and the series may have further members that aren't given here. A pair of members is compared in the methods that have both. The methods disagree on it if two put it in opposite orders, each by more than any stated margin, and it's otherwise too close to tell if one is within that margin. Signs are counted likewise. A percentage is null where the mean size is within the margin. Agreement between methods doesn't show that they're right.", "quantities": [{"quantity": "heaped less flat, for the whole cluster (positive if flat is lower), in eV", "methods_and_checks": ["Slab DFT in our DFT code, on the lowest flat and heaped clusters that a search with learned potentials and DFT found. Each semilocal method relaxed those, and any hybrid's or VASP's values are single points. A positive binding is a gain. One that breaks or much stretches a bond of the slab counts as reacted, and is used only where no other was found, or where most clusters react. A cluster is heaped if an atom sits on top of others, or stands over 1.2 Å above one and clearly further from the slab, so an upright one counts. Any other is called flat, and can be tilted, puckered or even three-dimensional. Either may be a saddle. This method missed our own marks against measurements. In r²SCAN+rVV10, dimers' binding on metals had a median error of 47% (0.09 eV; always guessing the measured median gives 34%), too strong in 6 of 14, with the right sign in 10 of 11 changes over 0.1 eV. Lone atoms' binding, nearly all on metals, had a median error of 26% (0.53 eV; always guessing the measured median gives 15%), too strong in 21 of 26, with the right sign in 48 of 62 changes over 0.1 eV. Whether the flat cluster of six is the lower gave the observed wetting in 50 of 59 pairs, and wrongly said 'wets' in 9 and 'does not wet' in 0, while guessing that metals alone are wetted gets 50. No nitride, silica or passivated face was among these. The search can miss a form's lowest cluster, and the slab, its mesh or a sheet's cell can be too small. A search of twice the effort from another seed, on 25 random pairs whose surface mostly stays intact, ended over 0.1 eV lower for 8 of 129 structures and as much higher for 1 (by at most 1.2 eV, or 11% of that one's binding against free atoms). It found 6 forms that the first hadn't, and missed 3. With a denser mesh (and a metal one layer thicker) or a wider sheet, the binding per atom of 12 clusters of four against free atoms moved by at most 0.09 eV (2%). Heaped less flat moved by at most 0.11 eV (10% of its mean size), but for one case whose new search missed the lowest heap, by 2.0 eV."], "members": [{"member": "2 atoms", "note": "Its own record lists doubts.", "r²SCAN+rVV10": 2.57, "rev-vdW-DF2": 2.79, "HSE06+D3(BJ)": 2.86}, {"member": "3 atoms", "note": "Its own record lists doubts.", "r²SCAN+rVV10": 2.59, "rev-vdW-DF2": 2.52}, {"member": "4 atoms", "r²SCAN+rVV10": 0.07, "PBEsol": 0.23, "rev-vdW-DF2": -0.11, "HSE06+D3(BJ)": 0.18}, {"member": "5 atoms", "r²SCAN+rVV10": 0.19, "PBEsol": 0.54, "rev-vdW-DF2": 0.1}, {"member": "6 atoms", "note": "Its own record lists doubts.", "r²SCAN+rVV10": 0.02, "PBEsol": 0.3, "rev-vdW-DF2": -0.12, "HSE06+D3(BJ)": 0.23}], "agreement": {"margin": 0.05, "all methods": {"on_each_member's_sign": {"agree": 3, "disagree": 2}, "on_each_pair's_order": {"agree": 8, "disagree": 0, "too_close_to_tell": 2}}, "rev-vdW-DF2 against r²SCAN+rVV10": {"on_each_member's_sign": {"agree": 3, "disagree": 1, "too_close_to_tell": 1}, "on_each_pair's_order": {"agree": 8, "disagree": 0, "too_close_to_tell": 2}, "mean_difference": -0.052, "mean_absolute_difference_as_percent_of_the_mean_size": 12.9, "mean_absolute_difference_in_changes_between_members_as_percent_of_their_mean_size": 11.4}, "HSE06+D3(BJ) against r²SCAN+rVV10": {"on_each_member's_sign": {"agree": 2, "disagree": 0, "too_close_to_tell": 1}, "on_each_pair's_order": {"agree": 2, "disagree": 0, "too_close_to_tell": 1}, "mean_difference": 0.203, "mean_absolute_difference_as_percent_of_the_mean_size": 22.9, "mean_absolute_difference_in_changes_between_members_as_percent_of_their_mean_size": 7.1}, "PBEsol against r²SCAN+rVV10": {"on_each_member's_sign": {"agree": 2, "disagree": 0, "too_close_to_tell": 1}, "on_each_pair's_order": {"agree": 2, "disagree": 0, "too_close_to_tell": 1}, "mean_difference": 0.263, "mean_absolute_difference_as_percent_of_the_mean_size": 282.1, "mean_absolute_difference_in_changes_between_members_as_percent_of_their_mean_size": 111.8}}}, {"quantity": "binding of the last atom, against a lone adatom, in eV", "methods_and_checks": ["Slab DFT in our DFT code, on the lowest flat and heaped clusters that a search with learned potentials and DFT found. Each semilocal method relaxed those, and any hybrid's or VASP's values are single points. A positive binding is a gain. One that breaks or much stretches a bond of the slab counts as reacted, and is used only where no other was found, or where most clusters react. A cluster is heaped if an atom sits on top of others, or stands over 1.2 Å above one and clearly further from the slab, so an upright one counts. Any other is called flat, and can be tilted, puckered or even three-dimensional. Either may be a saddle. This method missed our own marks against measurements. In r²SCAN+rVV10, dimers' binding on metals had a median error of 47% (0.09 eV; always guessing the measured median gives 34%), too strong in 6 of 14, with the right sign in 10 of 11 changes over 0.1 eV. Lone atoms' binding, nearly all on metals, had a median error of 26% (0.53 eV; always guessing the measured median gives 15%), too strong in 21 of 26, with the right sign in 48 of 62 changes over 0.1 eV. Whether the flat cluster of six is the lower gave the observed wetting in 50 of 59 pairs, and wrongly said 'wets' in 9 and 'does not wet' in 0, while guessing that metals alone are wetted gets 50. No nitride, silica or passivated face was among these. The search can miss a form's lowest cluster, and the slab, its mesh or a sheet's cell can be too small. A search of twice the effort from another seed, on 25 random pairs whose surface mostly stays intact, ended over 0.1 eV lower for 8 of 129 structures and as much higher for 1 (by at most 1.2 eV, or 11% of that one's binding against free atoms). It found 6 forms that the first hadn't, and missed 3. With a denser mesh (and a metal one layer thicker) or a wider sheet, the binding per atom of 12 clusters of four against free atoms moved by at most 0.09 eV (2%). Heaped less flat moved by at most 0.11 eV (10% of its mean size), but for one case whose new search missed the lowest heap, by 2.0 eV."], "members": [{"member": "2 atoms", "note": "Its own record lists doubts.", "r²SCAN+rVV10": -0.3, "PBEsol": -0.15, "rev-vdW-DF2": -0.12, "HSE06+D3(BJ)": -0.19}, {"member": "3 atoms", "note": "Its own record lists doubts.", "r²SCAN+rVV10": 0.03, "PBEsol": -0.01, "rev-vdW-DF2": 0.05}, {"member": "4 atoms", "r²SCAN+rVV10": -0.88, "PBEsol": -1.04, "rev-vdW-DF2": -0.82}, {"member": "5 atoms", "r²SCAN+rVV10": 0.13, "PBEsol": 0.45, "rev-vdW-DF2": 0.15}, {"member": "6 atoms", "note": "Its own record lists doubts.", "r²SCAN+rVV10": -0.11, "PBEsol": -0.1, "rev-vdW-DF2": 0.05}], "agreement": {"margin": 0.05, "all methods": {"on_each_member's_sign": {"agree": 3, "disagree": 0, "too_close_to_tell": 2}, "on_each_pair's_order": {"agree": 8, "disagree": 0, "too_close_to_tell": 2}}, "PBEsol against r²SCAN+rVV10": {"on_each_member's_sign": {"agree": 4, "disagree": 0, "too_close_to_tell": 1}, "on_each_pair's_order": {"agree": 9, "disagree": 0, "too_close_to_tell": 1}, "mean_difference": 0.056, "mean_absolute_difference_as_percent_of_the_mean_size": 46.9, "mean_absolute_difference_in_changes_between_members_as_percent_of_their_mean_size": 48.9}, "rev-vdW-DF2 against r²SCAN+rVV10": {"on_each_member's_sign": {"agree": 3, "disagree": 0, "too_close_to_tell": 2}, "on_each_pair's_order": {"agree": 9, "disagree": 0, "too_close_to_tell": 1}, "mean_difference": 0.088, "mean_absolute_difference_as_percent_of_the_mean_size": 30.3, "mean_absolute_difference_in_changes_between_members_as_percent_of_their_mean_size": 19.6}}}, {"quantity": "energy per atom over the bulk metal, in eV", "methods_and_checks": ["Slab DFT in our DFT code, on the lowest flat and heaped clusters that a search with learned potentials and DFT found. Each semilocal method relaxed those, and any hybrid's or VASP's values are single points. A positive binding is a gain. One that breaks or much stretches a bond of the slab counts as reacted, and is used only where no other was found, or where most clusters react. A cluster is heaped if an atom sits on top of others, or stands over 1.2 Å above one and clearly further from the slab, so an upright one counts. Any other is called flat, and can be tilted, puckered or even three-dimensional. Either may be a saddle. This method missed our own marks against measurements. In r²SCAN+rVV10, dimers' binding on metals had a median error of 47% (0.09 eV; always guessing the measured median gives 34%), too strong in 6 of 14, with the right sign in 10 of 11 changes over 0.1 eV. Lone atoms' binding, nearly all on metals, had a median error of 26% (0.53 eV; always guessing the measured median gives 15%), too strong in 21 of 26, with the right sign in 48 of 62 changes over 0.1 eV. Whether the flat cluster of six is the lower gave the observed wetting in 50 of 59 pairs, and wrongly said 'wets' in 9 and 'does not wet' in 0, while guessing that metals alone are wetted gets 50. No nitride, silica or passivated face was among these. The search can miss a form's lowest cluster, and the slab, its mesh or a sheet's cell can be too small. A search of twice the effort from another seed, on 25 random pairs whose surface mostly stays intact, ended over 0.1 eV lower for 8 of 129 structures and as much higher for 1 (by at most 1.2 eV, or 11% of that one's binding against free atoms). It found 6 forms that the first hadn't, and missed 3. With a denser mesh (and a metal one layer thicker) or a wider sheet, the binding per atom of 12 clusters of four against free atoms moved by at most 0.09 eV (2%). Heaped less flat moved by at most 0.11 eV (10% of its mean size), but for one case whose new search missed the lowest heap, by 2.0 eV."], "members": [{"member": "2 atoms", "note": "Its own record lists doubts.", "r²SCAN+rVV10": 0.88, "PBEsol": 0.56, "rev-vdW-DF2": 0.76}, {"member": "3 atoms", "note": "Its own record lists doubts.", "r²SCAN+rVV10": 0.82, "PBEsol": 0.54, "rev-vdW-DF2": 0.72}, {"member": "4 atoms", "r²SCAN+rVV10": 1.01, "PBEsol": 0.79, "rev-vdW-DF2": 0.92}, {"member": "5 atoms", "r²SCAN+rVV10": 0.93, "PBEsol": 0.64, "rev-vdW-DF2": 0.85}, {"member": "6 atoms", "note": "Its own record lists doubts.", "r²SCAN+rVV10": 0.92, "PBEsol": 0.63, "rev-vdW-DF2": 0.81}], "agreement": {"margin": 0.04, "all methods": {"on_each_member's_sign": {"agree": 5, "disagree": 0}, "on_each_pair's_order": {"agree": 7, "disagree": 0, "too_close_to_tell": 3}}, "PBEsol against r²SCAN+rVV10": {"on_each_member's_sign": {"agree": 5, "disagree": 0}, "on_each_pair's_order": {"agree": 7, "disagree": 0, "too_close_to_tell": 3}, "mean_difference": -0.28, "mean_absolute_difference_as_percent_of_the_mean_size": 30.7, "mean_absolute_difference_in_changes_between_members_as_percent_of_their_mean_size": 48.8}, "rev-vdW-DF2 against r²SCAN+rVV10": {"on_each_member's_sign": {"agree": 5, "disagree": 0}, "on_each_pair's_order": {"agree": 7, "disagree": 0, "too_close_to_tell": 3}, "mean_difference": -0.1, "mean_absolute_difference_as_percent_of_the_mean_size": 11.0, "mean_absolute_difference_in_changes_between_members_as_percent_of_their_mean_size": 23.3}}}]}